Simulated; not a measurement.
{"formula": "La3BiO3", "space_group": "C2/m", "property": "Raman spectrum", "method": {"name": "harmonic modes at Γ, from force constants, Born charges and Raman tensors by perturbation theory in r²SCAN, with Placzek's formula for a powder's areas at 532 nm and 300 K, off resonance", "program": "The DFT code, with our own scripts for the modes, their symmetries and their areas", "known_error": "In our tests on 40 insulators, half of 110 measured Raman lines were met within 1.4%, and nine in ten within 7%; the line of largest area was the one that is measured strongest in 8 of 10 crystals (whose spectra we took from memory), and no efficiency was set against a measured one."}, "notes": ["Strongest means of largest area. Widths aren't calculated, and a narrow line may stand taller.", "Only a few kinds of bond are examined in naming a mode's motion, so it may also stretch others.", "The vibrations are calculated without spin–orbit coupling, which can shift them with such heavy atoms.", "The remaining notes are on the crystal's structure and ground state.", "With spin–orbit coupling a gap in r²SCAN is usually too narrow, so it needn't be nearer the real one than the gap without."], "caution": "Some of these results are doubtful; see the notes after them.", "structure": {"cell": {"a": 13.943, "b": 4.163, "c": 12.409, "beta": 118.79}, "sites": [["La", "4i", 0.1207, 0, 0.4427], ["La", "4i", 0.1285, 0, 0.9021], ["La", "4i", 0.3492, 0, 0.7954], ["Bi", "4i", 0.3768, 0, 0.3171], ["O", "4i", 0.0631, 0, 0.2009], ["O", "4i", 0.3105, 0, 0.5898], ["O", "4i", 0.341, 0, 0.9888]], "relaxed_in": "r²SCAN", "starting_structure": "a guess, made by putting other elements into another crystal's structure, and relaxing or resizing it with learned potentials"}, "values": {"lines_allowed_by_symmetry": 21, "strongest_line_cm-1": 258, "strongest_line_percent_of_area": 32, "strongest_line_efficiency_1e-9_per_cm_per_sr": 10000, "total_efficiency_1e-9_per_cm_per_sr": 32000, "lines": [{"frequency_cm-1": 44, "symmetry": "Ag", "area_percent_of_strongest": null, "kinetic_energy_and_motion": "La 57%, Bi 39%"}, {"frequency_cm-1": 57, "symmetry": "Bg", "area_percent_of_strongest": 7, "kinetic_energy_and_motion": "Bi 85%"}, {"frequency_cm-1": 68, "symmetry": "Ag", "area_percent_of_strongest": 3, "kinetic_energy_and_motion": "Bi 75%, La 24%"}, {"frequency_cm-1": 81, "symmetry": "Bg", "area_percent_of_strongest": 8, "kinetic_energy_and_motion": "La 83%"}, {"frequency_cm-1": 85, "symmetry": "Ag", "area_percent_of_strongest": 7, "kinetic_energy_and_motion": "La 54%, Bi 45%"}, {"frequency_cm-1": 97, "symmetry": "Ag", "area_percent_of_strongest": 13, "kinetic_energy_and_motion": "La 75%, Bi 22%"}, {"frequency_cm-1": 107, "symmetry": "Bg", "area_percent_of_strongest": 8, "kinetic_energy_and_motion": "La 95%"}, {"frequency_cm-1": 110, "symmetry": "Ag", "area_percent_of_strongest": 4, "kinetic_energy_and_motion": "La 87%"}, {"frequency_cm-1": 113, "symmetry": "Bg", "area_percent_of_strongest": "<1", "kinetic_energy_and_motion": "La 100%"}, {"frequency_cm-1": 126, "symmetry": "Ag", "area_percent_of_strongest": 75, "kinetic_energy_and_motion": "La 82%"}, {"frequency_cm-1": 142, "symmetry": "Ag", "area_percent_of_strongest": 16, "kinetic_energy_and_motion": "La 57%, O 41%"}, {"frequency_cm-1": 174, "symmetry": "Ag", "area_percent_of_strongest": 23, "kinetic_energy_and_motion": "La 94%"}, {"frequency_cm-1": 230, "symmetry": "Ag", "area_percent_of_strongest": 13, "kinetic_energy_and_motion": "O 54%, La 46%"}, {"frequency_cm-1": 258, "symmetry": "Ag", "area_percent_of_strongest": 100, "kinetic_energy_and_motion": "O 86%"}, {"frequency_cm-1": 291, "symmetry": "Bg", "area_percent_of_strongest": "<1", "kinetic_energy_and_motion": "O 97%; stretches La–O"}, {"frequency_cm-1": 303, "symmetry": "Ag", "area_percent_of_strongest": 8, "kinetic_energy_and_motion": "O 97%; stretches La–O"}, {"frequency_cm-1": 308, "symmetry": "Bg", "area_percent_of_strongest": "<1", "kinetic_energy_and_motion": "O 95%; stretches La–O"}, {"frequency_cm-1": 323, "symmetry": "Ag", "area_percent_of_strongest": 4, "kinetic_energy_and_motion": "O 97%; stretches La–O"}, {"frequency_cm-1": 361, "symmetry": "Bg", "area_percent_of_strongest": 1, "kinetic_energy_and_motion": "O 100%; stretches La–O"}, {"frequency_cm-1": 399, "symmetry": "Ag", "area_percent_of_strongest": 13, "kinetic_energy_and_motion": "O 95%; stretches La–O"}, {"frequency_cm-1": 458, "symmetry": "Ag", "area_percent_of_strongest": 7, "kinetic_energy_and_motion": "O 99%; stretches La–O"}], "optical_modes_by_where_symmetry_allows_them": {"Raman": "14Ag + 7Bg", "infrared": "6Au + 12Bu"}, "mean_electronic_permittivity": 8.93}, "ground_state": {"method": "r²SCAN", "program": "dft", "energy_above_hull_meV_per_atom": 0, "magnetic_order": "none"}, "notes_on_the_results": {"notes": ["Its lines under 50 cm⁻¹ aren't counted among the strongest, in the shares or in the efficiencies. They lie close to the laser's own line, and their areas go nearly as the inverse square of an unsure frequency. As calculated, and in percent of the strongest line above 50 cm⁻¹, the area is 3 at 44 cm⁻¹.", "The line at 126 cm⁻¹ is 75% as strong as the strongest, so the calculation's error could make them change places.", "In the vibration at 258 cm⁻¹, with the largest move of an atom taken as 0.1 Å, the first-order changes of length include −0.02 to +0.09 Å for La–O (2.34 to 2.71 Å long, and changing most at 2.71).", "For the three strongest lines above 50 cm⁻¹, the sites with at least 15% of the kinetic energy are: O1 (45%) and O3 (36%) in the Ag line at 258 cm⁻¹; La2 (52%) and La3 (22%) in the Ag line at 126 cm⁻¹; La1 (81%) in the Ag line at 174 cm⁻¹. An element's sites are numbered in the structure's order.", "With a least direct gap of only 0.98 eV in r²SCAN, the Raman strengths are rough, and in our test a gap of 1.2 eV gave ZnO the wrong strongest line. They grow fast as a gap narrows, so any error in the gap shows in them, and a laser of 2.33 eV that is near the real gap, or above it, gives other strengths, by resonance.", "A separate calculation of its harmonic spectrum, by frozen waves, found no imaginary mode at its own wavevectors.", "The remaining notes are on the crystal's structure and ground state.", "At its size, the gap in r²SCAN is typically 20 to 40% too narrow, by our tests, and can be under half the real one."]}, "run_times": {"this_property": ["r²SCAN DFPT Γ-point phonons, permittivity and Born charges with their ground state (14 atoms, 80 k-points, 405-point k-mesh for the density and further k-points of its own for the field's response): 4.2 min on 16 vCPUs (AMD EPYC).", "r²SCAN DFPT Raman tensors and χ⁽²⁾ with their ground state (14 atoms, 72 k-points, 845-point k-mesh for the density and further k-points of its own for the field's response): 42 min on 16 vCPUs (AMD EPYC).", "Together these used 12 vCPU-hours."]}}